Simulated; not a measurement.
{"formula": "Rb2ZrSeS2", "space_group": "Cmcm", "property": "band gap", "method": {"name": "HSE06, without phonons or spin–orbit coupling, but for the values that name the coupling", "program": "dft", "known_error": "In our tests on 150 semiconductors to which it gave 1 to 4 eV, HSE06 missed the measured gap by 0.3 eV on average, and was up to about 1 eV too narrow in ionic ones."}, "notes": ["Coordinates of k are in the reciprocal axes of the conventional cell."], "values": {"band_gap_eV": 2.39, "gap_type": "direct", "valence_top_at": "zone-boundary point k = (1, 0, 0)", "conduction_bottom_at": "zone-boundary point k = (1, 0, 0)", "least_direct_gap_eV": 2.39, "band_gap_with_spin_orbit_eV": 2.38}, "structure": {"cell": {"a": 12.11, "b": 9.077, "c": 6.818}, "sites": [["Rb", "8g", 0.1601, 0.1713, 0.25], ["Zr", "4c", 0, 0.5812, 0.25], ["Se", "4c", 0, 0.8547, 0.25], ["S", "8e", 0.3586, 0, 0]], "relaxed_in": "r²SCAN+rVV10", "starting_structure": "a guess, made by putting other elements into another crystal's structure, and relaxing or resizing it with learned potentials"}, "ground_state": {"method": "r²SCAN+rVV10", "program": "dft", "energy_above_hull_meV_per_atom": 0, "band_gap_eV": 1.86, "magnetic_order": "none"}, "notes_on_the_results": {"notes": ["The gap with spin–orbit coupling is HSE06's, less the 0.01 eV that the coupling takes from the gap in r²SCAN on this structure.", "The remaining notes are on the crystal's structure and ground state.", "The crystal's relaxation began in space group C2/c with 12 atoms in the primitive cell, and ended within 0.03 Å of the higher symmetry of space group Cmcm."]}, "run_times": {"this_property": ["HSE06 single point with band energies (12 atoms, 36 k-points, bands at 2 k-points): 37 s on 16 vCPUs (Intel Xeon).", "r²SCAN single point, 2 runs (12 atoms): 19 s (96 k-points) and 22 s (36 k-points) on 4 vCPUs (Intel Xeon).", "r²SCAN single point with band energies (12 atoms, 36 k-points, bands at 56 k-points): 15 s on 16 vCPUs (Intel Xeon).", "r²SCAN single point with band energies (12 atoms, 36 k-points, bands at 4 k-points): 11 s on 4 vCPUs (Intel Xeon).", "r²SCAN+SOC single point with band energies (12 atoms, 36 k-points, with a search for the band edges over many further k-points): 7 s on 16 vCPUs (AMD EPYC).", "Together these used 19 vCPU-minutes.", "Of these, the runs added for a study of the band edges with spin–orbit coupling (methods run: r²SCAN, r²SCAN+SOC) used 9.3 vCPU-minutes.", "A calculation may also rest on runs that weren't added for it."]}}